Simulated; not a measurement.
{"material": "I-42d SiO₂(001) on Pmc2₁ ScAlN₂(010) [wurtzite (10-10)]", "family": "junctions of semiconductors and insulators", "design": {"substrate": "ScAlN2", "film": "SiO2 I-42d", "fit": 1}, "method": "One abrupt interface between two stoichiometric slabs in vacuum, at 0 K, with the film strained to the substrate. Indices are on the axes of each space group's standard setting. Each crystal was relaxed beforehand in r²SCAN+rVV10 in VASP. The learned potential PET-MAD ranked its faces and endings, and with D3 chose the arrangement, and but for magnetic metals and some other magnets set the film's thinning and inner displacements and each slab's far face, which DFT holds as they are. r²SCAN+rVV10 in our DFT code (PAW, 480 eV, dipole correction) relaxed up to 6 Å on each side of the interface, and the same atoms of each slab alone, for up to three pairs of endings. The values are those of the pair with the highest work of separation less the cost of its two cuts, which is the potential's less what the bare slabs gain in DFT. That pair's bare film is then compared, by its shape, with a table, made once beforehand, of the substrates that this library's calculations relaxed for the same cut of its face. Here the most like of them lies clearly above the lowest in a cell that tiles this one, of those with no more paired anions. So the film is also started from that lowest slab, strained to fit, and relaxed and run in the same way as the search's. It ends 1.17 J/m² lower, so the work of separation, the film's bare levels and the dipole are that film's. The field that carries the film's band edges to the interface in the joined cell is still fitted with the search's own film. Band edges are those of the unstrained bulk crystals in HSE06, plus any spin–orbit shift, lined up by the atoms' potentials in each slab's middle, and followed to the interface along any field there.", "check_against_measurements": {"summary": "The valence offsets were compared with published measurements on 103 pairs, whatever face was measured, and the conduction offsets on 40, many of them derived from measured gaps. They were 0.91 and 0.93 eV off (root mean square). Half of the valence offsets were within 0.38 eV, but 19 missed by over 1 eV, and the worst by 3.9 eV. Sorted afterwards, those with a face that is said to be made neutral by a partly filled plane, or with a warning of a field, did no better than predicting no change, and those with a gap of over 6 eV were about 1.2 eV off. The work and the dipole are unchecked. About a fifth of the library was added after this comparison: most of its magnets, ordered alloys and semimetals, every crystal of over 24 atoms, and those with Pr, Nd or a noble gas.", "properties": {"valence offset": {"bar": "missed, with a mean error in a change of 0.92 eV, against a bar of 0.35 and 1.76 for predicting no change", "least_change_taken_as_resolved": "0.95 eV"}, "conduction offset": {"bar": "missed, with a mean error in a change of 0.70 eV, against a bar of 0.35 and 1.42 for predicting no change", "least_change_taken_as_resolved": "0.95 eV"}}}, "known_limit": "Our DFT code often warns that a k-mesh, which is shifted off Γ, lacks the crystal's symmetry. For 107 bulk crystals with that warning, the HSE06 gaps were within 0.1 eV of VASP's. Its effect on the slabs is untested.", "warnings": ["Under this face, ScAlN₂'s ordered cell has planes with unlike shares of Sc and Al, where a random alloy's are alike. So its bare levels and the values belong to this ordering and ending, and needn't be the alloy's.", "ScAlN₂ is a small ordered cell, which stands for a crystal whose mixed atoms are usually disordered. Its gap and band edges may differ from a random one's by a few tenths of an eV.", "Nothing tests how far the two crystals would react in time, or whether this interface could be grown. Other faces, endings or oxygen contents can give very different values."], "caution": "Some of these results are doubtful; see the notes after them.", "substrate": {"formula": "ScAlN2", "space_group": "Pmc2_1", "lattice_lengths_A": [3.322, 5.916, 4.934], "face": "(010)", "cells_in_the_ending": 1, "outer_planes_before_relaxing": "ScN, AlN at 1.0 Å, AlN at 2.8 Å", "on_the_relaxed_bare_face": "each element's outermost atom lies at a depth of 0.0 Å for Sc, 0.0 Å for N and 0.9 Å for Al", "hse06_gap_eV": 4.21, "r2scan_rvv10_gap_without_spin_orbit_coupling_eV": 3.37, "spin_orbit_coupling_included": false, "bare_ionisation_energy_eV": 4.51, "bare_electron_affinity_eV": 0.3}, "film": {"formula": "SiO2", "space_group": "I-42d", "lattice_lengths_A": [4.886, 4.886, 7.298], "face": "(001)", "cells_in_the_ending": 1, "outer_planes_before_relaxing": "O, Si at 0.9 Å, O₂ at 1.8 Å, Si at 2.7 Å (the cut goes through a plane of O₂, and leaves it partly filled, with O)", "on_the_relaxed_bare_face": "each element's outermost atom lies at a depth of 0.0 Å for O and 1.1 Å for Si", "note": "The lattice lengths are the unstrained crystal's, and the bare levels the strained film's.", "hse06_gap_eV": 7.83, "r2scan_rvv10_gap_without_spin_orbit_coupling_eV": 6.53, "spin_orbit_coupling_included": false, "bare_ionisation_energy_eV": 9.81, "bare_electron_affinity_eV": 1.99}, "fit": "2 cells of SiO₂(001) on 3 of ScAlN₂(010), with [010] along [001], in 49.2 Å² and 156 atoms; the film is strained by +2.0% and +1.0% in the plane and −0.9% along its normal", "values": {"valence_offset_eV": -3.14, "conduction_offset_eV": 0.48, "work_of_separation_J_per_m2": 1.75, "shortest_distance_across_A": 1.72, "interface_dipole_eV": 2.16, "alignment": "straddling (type I), with the lower conduction edge in ScAlN₂ and the higher valence edge in ScAlN₂"}, "standard_errors": {}, "definitions": {"valence_offset_eV": "The film's valence edge less the substrate's.", "conduction_offset_eV": "The film's conduction edge less the substrate's.", "work_of_separation_J_per_m2": "The energy to part the interface into two relaxed slabs, with the film still strained.", "shortest_distance_across_A": "The shortest distance between an atom of the substrate and one of the film.", "interface_dipole_eV": "How far joining raises the film's levels against the substrate's, from where a common vacuum level puts them."}, "search": ["the learned potential PET-MAD, with D3's dispersion, relaxed 32 placings, and has a work of separation of 2.92 J/m² for this one, against its own bare slabs", "ScAlN₂ ends, before relaxing and in one cell of its face, in ScN, AlN at 1.0 Å, AlN at 2.8 Å", "SiO₂ ends, before relaxing and in one cell of its face, in O, Si at 0.9 Å, O₂ at 1.8 Å, Si at 2.7 Å (the cut goes through a plane of O₂, and leaves it partly filled, with O)", "ScAlN₂'s indices are on its ordered cell's axes, and its (010) is the (10-10) face of its parent wurtzite"], "other_endings": [], "bonding": "shortest distance across 1.72 Å (Si–N, the film's atom first); contacts within 1.17 times their covalent radii and 0.7 Å of both atoms' shortest: Si–N 4.1 per nm² at 1.72–1.73 Å, O–Sc 12.2 per nm² at 2.09–2.68 Å", "structure": {"cell_A": [[0.0, 4.934, 0.0], [-9.965, 0.0, 0.0], [0.0, 0.0, 53.76]], "symbols": "Sc N Al N N Al N Sc Sc N Al N N Al N Sc Sc N Al N N Al N Sc Sc N Al N N Al N Sc Sc N Al N N Al N Sc Sc N Al N N Al N Sc Sc N Al N N Al N Sc Sc N Al N N Al N Sc Sc N Al N N Al N Sc Sc N Al N N Al N Sc Sc N Al N N Al N Sc Sc N Al N N Al N Sc O Si O O Si O O Si O O Si O O Si O O Si O O Si O O Si O O Si O O Si O O Si O O Si O O Si O O Si O O Si O O Si O O Si O O Si O O Si O O Si O", "substrate_atoms": 96, "positions_from_the_learned_potential_A": [[-6.65, 4.9, 7.04], [-6.65, 2.86, 7.07], [-4.99, 2.43, 7.9], [-4.99, 0.51, 8.05], [-4.99, 2.97, 9.72], [-4.99, 4.84, 9.84], [-6.65, 0.31, 10.74], [-6.65, 2.47, 10.79], [-6.64, 0.0, 12.86], [-6.64, 2.77, 12.91], [-4.98, 2.38, 13.84], [-4.98, 0.5, 13.95], [-4.98, 2.96, 15.61], [-4.98, 4.84, 15.73], [-6.64, 0.31, 16.65], [-6.64, 2.47, 16.7], [-6.64, 0.0, 18.78], [-6.64, 2.77, 18.82], [-4.98, 2.38, 19.75], [-4.98, 0.5, 19.87], [-4.98, 2.96, 21.52], [-4.98, 4.84, 21.64], [-6.64, 0.31, 22.57], [-6.64, 2.47, 22.62], [-6.63, 4.92, 24.66], [-6.64, 2.76, 24.73], [-4.98, 2.37, 25.66], [-4.95, 0.49, 25.72], [-4.98, 2.95, 27.44], [-5.07, 4.83, 27.46], [-6.66, 0.3, 28.25], [-6.61, 2.19, 28.75], [-3.33, 4.9, 7.04], [-3.33, 2.86, 7.07], [-1.67, 2.43, 7.9], [-1.67, 0.51, 8.05], [-1.67, 2.97, 9.72], [-1.67, 4.84, 9.84], [-3.33, 0.31, 10.74], [-3.33, 2.47, 10.79], [-3.32, 0.0, 12.86], [-3.32, 2.77, 12.91], [-1.66, 2.38, 13.84], [-1.66, 0.5, 13.95], [-1.66, 2.96, 15.61], [-1.66, 4.84, 15.73], [-3.32, 0.31, 16.65], [-3.32, 2.47, 16.7], [-3.32, 0.0, 18.78], [-3.32, 2.77, 18.82], [-1.66, 2.38, 19.75], [-1.66, 0.5, 19.87], [-1.66, 2.96, 21.52], [-1.66, 4.84, 21.64], [-3.32, 0.31, 22.57], [-3.32, 2.47, 22.62], [-3.29, 0.01, 24.68], [-3.31, 2.79, 24.73], [-1.67, 2.42, 25.69], [-1.66, 0.55, 25.83], [-1.72, 3.05, 27.46], [-1.67, 0.02, 27.58], [-3.31, 0.36, 28.52], [-3.43, 2.66, 28.61], [-0.01, 4.9, 7.04], [-0.01, 2.86, 7.07], [-8.31, 2.43, 7.9], [-8.31, 0.51, 8.05], [-8.31, 2.97, 9.72], [-8.31, 4.84, 9.84], [-0.0, 0.31, 10.74], [-0.0, 2.47, 10.79], [0.0, 0.0, 12.86], [0.0, 2.77, 12.91], [-8.3, 2.38, 13.84], [-8.3, 0.5, 13.95], [-8.3, 2.96, 15.61], [-8.3, 4.84, 15.73], [0.0, 0.31, 16.65], [0.0, 2.47, 16.7], [0.0, 0.0, 18.78], [0.0, 2.77, 18.82], [-8.3, 2.38, 19.75], [-8.3, 0.5, 19.87], [-8.3, 2.96, 21.52], [-8.3, 4.84, 21.64], [0.0, 0.31, 22.57], [0.0, 2.47, 22.62], [-0.03, 0.0, 24.67], [-0.02, 2.78, 24.74], [-8.3, 2.35, 25.68], [-8.32, 0.46, 25.69], [-8.29, 2.88, 27.45], [-8.2, 4.76, 27.43], [-9.84, 0.18, 28.48], [-0.03, 2.87, 28.55], [-0.44, 2.78, 46.72], [-9.26, 3.27, 45.86], [-8.95, 4.79, 45.49], [-3.26, 2.35, 45.02], [-3.46, 0.89, 44.36], [-2.08, 0.33, 43.74], [-9.56, 1.07, 43.21], [-1.01, 0.63, 42.57], [-1.63, 1.79, 41.64], [-0.7, 4.25, 41.69], [-1.16, 3.04, 40.74], [-9.89, 2.54, 39.83], [-2.41, 3.54, 39.84], [-8.64, 3.04, 38.94], [-9.14, 4.28, 38.03], [-3.15, 1.81, 38.02], [-3.66, 0.58, 37.12], [-2.41, 0.08, 36.22], [-9.88, 1.07, 36.22], [-1.17, 0.58, 35.32], [-1.62, 1.8, 34.39], [-0.63, 4.28, 34.43], [-1.01, 3.01, 33.52], [-9.62, 2.5, 32.77], [-2.19, 3.44, 32.51], [-8.6, 3.04, 31.65], [-9.23, 4.42, 31.03], [-3.0, 1.25, 31.31], [-3.86, 0.45, 30.16], [-0.78, 1.88, 30.21], [-5.43, 2.78, 46.72], [-4.28, 3.27, 45.86], [-3.97, 4.79, 45.49], [-8.24, 2.35, 45.02], [-8.44, 0.89, 44.36], [-7.07, 0.33, 43.74], [-4.58, 1.07, 43.21], [-5.99, 0.63, 42.57], [-6.61, 1.79, 41.64], [-5.69, 4.25, 41.69], [-6.15, 3.04, 40.74], [-4.9, 2.54, 39.83], [-7.39, 3.54, 39.84], [-3.66, 3.04, 38.94], [-4.16, 4.28, 38.03], [-8.13, 1.81, 38.02], [-8.64, 0.58, 37.12], [-7.4, 0.08, 36.22], [-4.9, 1.07, 36.22], [-6.15, 0.58, 35.32], [-6.65, 1.83, 34.42], [-5.72, 4.32, 34.34], [-6.08, 3.01, 33.48], [-4.69, 2.55, 32.83], [-7.16, 3.35, 32.31], [-3.46, 2.72, 31.83], [-3.84, 3.77, 30.59], [-8.31, 1.93, 30.41], [-9.6, 0.76, 30.09], [-5.06, 1.52, 30.04]], "relaxed_positions_A": [[-6.65, 4.9, 7.04], [-6.65, 2.86, 7.07], [-4.99, 2.43, 7.9], [-4.99, 0.51, 8.05], [-4.99, 2.97, 9.72], [-4.99, 4.84, 9.84], [-6.65, 0.31, 10.74], [-6.65, 2.47, 10.79], [-6.64, 0.0, 12.86], [-6.64, 2.77, 12.91], [-4.98, 2.38, 13.84], [-4.98, 0.5, 13.95], [-4.98, 2.96, 15.61], [-4.98, 4.84, 15.73], [-6.64, 0.31, 16.65], [-6.64, 2.47, 16.7], [-6.64, 0.0, 18.78], [-6.64, 2.77, 18.82], [-4.98, 2.38, 19.75], [-4.98, 0.5, 19.87], [-4.98, 2.96, 21.52], [-4.98, 4.84, 21.64], [-6.64, 0.31, 22.57], [-6.64, 2.47, 22.62], [-6.63, 4.92, 24.66], [-6.63, 2.76, 24.73], [-4.97, 2.37, 25.67], [-4.94, 0.48, 25.73], [-4.96, 2.93, 27.45], [-5.06, 4.81, 27.47], [-6.65, 0.28, 28.26], [-6.61, 2.19, 28.73], [-3.33, 4.9, 7.04], [-3.33, 2.86, 7.07], [-1.67, 2.43, 7.9], [-1.67, 0.51, 8.05], [-1.67, 2.97, 9.72], [-1.67, 4.84, 9.84], [-3.33, 0.31, 10.74], [-3.33, 2.47, 10.79], [-3.32, 0.0, 12.86], [-3.32, 2.77, 12.91], [-1.66, 2.38, 13.84], [-1.66, 0.5, 13.95], [-1.66, 2.96, 15.61], [-1.66, 4.84, 15.73], [-3.32, 0.31, 16.65], [-3.32, 2.47, 16.7], [-3.32, 0.0, 18.78], [-3.32, 2.77, 18.82], [-1.66, 2.38, 19.75], [-1.66, 0.5, 19.87], [-1.66, 2.96, 21.52], [-1.66, 4.84, 21.64], [-3.32, 0.31, 22.57], [-3.32, 2.47, 22.62], [-3.29, 0.01, 24.68], [-3.31, 2.79, 24.73], [-1.66, 2.41, 25.69], [-1.66, 0.54, 25.83], [-1.71, 3.04, 27.47], [-1.67, 0.0, 27.58], [-3.31, 0.35, 28.53], [-3.4, 2.67, 28.63], [-0.01, 4.9, 7.04], [-0.01, 2.86, 7.07], [-8.31, 2.43, 7.9], [-8.31, 0.51, 8.05], [-8.31, 2.97, 9.72], [-8.31, 4.84, 9.84], [-0.0, 0.31, 10.74], [-0.0, 2.47, 10.79], [0.0, 0.0, 12.86], [0.0, 2.77, 12.91], [-8.3, 2.38, 13.84], [-8.3, 0.5, 13.95], [-8.3, 2.96, 15.61], [-8.3, 4.84, 15.73], [0.0, 0.31, 16.65], [0.0, 2.47, 16.7], [0.0, 0.0, 18.78], [0.0, 2.77, 18.82], [-8.3, 2.38, 19.75], [-8.3, 0.5, 19.87], [-8.3, 2.96, 21.52], [-8.3, 4.84, 21.64], [0.0, 0.31, 22.57], [0.0, 2.47, 22.62], [-0.02, 0.0, 24.68], [-0.01, 2.78, 24.74], [-8.3, 2.34, 25.68], [-8.32, 0.46, 25.7], [-8.28, 2.87, 27.46], [-8.19, 4.75, 27.44], [-9.84, 0.19, 28.48], [-0.02, 2.87, 28.56], [-0.46, 2.78, 46.71], [-9.28, 3.27, 45.86], [-8.97, 4.79, 45.49], [-3.27, 2.35, 45.02], [-3.48, 0.89, 44.35], [-2.1, 0.33, 43.73], [-9.58, 1.07, 43.21], [-1.02, 0.63, 42.56], [-1.64, 1.79, 41.64], [-0.72, 4.25, 41.69], [-1.18, 3.04, 40.73], [-9.9, 2.54, 39.83], [-2.43, 3.54, 39.83], [-8.66, 3.04, 38.93], [-9.16, 4.28, 38.03], [-3.17, 1.81, 38.02], [-3.67, 0.58, 37.12], [-2.43, 0.07, 36.21], [-9.9, 1.07, 36.22], [-1.18, 0.58, 35.32], [-1.64, 1.8, 34.4], [-0.64, 4.27, 34.43], [-1.02, 3.01, 33.51], [-9.63, 2.49, 32.78], [-2.2, 3.44, 32.5], [-8.61, 3.03, 31.65], [-9.24, 4.4, 31.03], [-3.0, 1.24, 31.31], [-3.87, 0.45, 30.16], [-0.78, 1.87, 30.23], [-5.44, 2.78, 46.71], [-4.3, 3.27, 45.86], [-3.99, 4.79, 45.49], [-8.26, 2.35, 45.02], [-8.46, 0.89, 44.35], [-7.08, 0.33, 43.73], [-4.6, 1.07, 43.21], [-6.0, 0.63, 42.56], [-6.62, 1.79, 41.64], [-5.7, 4.25, 41.69], [-6.16, 3.04, 40.73], [-4.92, 2.54, 39.83], [-7.41, 3.54, 39.83], [-3.67, 3.04, 38.93], [-4.18, 4.28, 38.03], [-8.15, 1.81, 38.02], [-8.65, 0.58, 37.12], [-7.41, 0.07, 36.21], [-4.92, 1.07, 36.22], [-6.16, 0.58, 35.32], [-6.67, 1.83, 34.43], [-5.73, 4.31, 34.34], [-6.09, 3.0, 33.48], [-4.69, 2.54, 32.85], [-7.17, 3.35, 32.31], [-3.47, 2.71, 31.83], [-3.88, 3.78, 30.61], [-8.31, 1.91, 30.43], [-9.61, 0.75, 30.09], [-5.08, 1.51, 30.06]], "largest_force_eV_per_A": 0.078}, "notes_on_the_results": {"warnings": ["SiO₂'s bare levels, and so the dipole, are those of its partly filled plane, and may be far from a real surface's. So may the line-up, where the crystals hardly bond.", "The joined cell has rearranged, moving an atom of O in SiO₂ by 1.7 Å, and another search could end elsewhere.", "Alone, the slab of SiO₂ has rearranged, moving an atom of O by 2.5 Å. Its bare levels are that slab's, and the work is measured against it.", "The joined cell is the search's own, and wasn't started again from the lower bare film, so it may not be the lowest. A lower one would have a higher work, and could have another line-up and dipole.", "The comparison with measurements had each search's own bare slabs and joined cell, so it doesn't test a work that is found this way."]}, "run_times": ["structure search with the learned potential PET-MAD and D3 (156 atoms): 266 s on 16 vCPUs (Intel Xeon).", "r²SCAN+rVV10 potentials and edges of a bulk crystal in our DFT code, 2 runs (6 to 8 atoms): 4 to 6 s each on 16 vCPUs (AMD EPYC).", "HSE06 band edges of a bulk crystal in our DFT code, 2 runs (6 to 8 atoms): 5 to 8 s each on 16 vCPUs (AMD EPYC).", "r²SCAN+rVV10 relaxation of a slab in our DFT code, 3 runs (60 to 156 atoms): 43 to 311 s each on 16 vCPUs (AMD EPYC).", "r²SCAN+rVV10 single point of a slab in our DFT code, 3 runs (60 to 156 atoms): 17 to 112 s each on 16 vCPUs (AMD EPYC).", "r²SCAN+rVV10 relaxation of the film that starts from the table's slab in our DFT code (60 atoms): 182 s on 16 vCPUs (Intel Xeon).", "r²SCAN+rVV10 single point of the film that starts from the table's slab in our DFT code (60 atoms): 28 s on 16 vCPUs (Intel Xeon).", "HSE06 band edges of ScAlN₂, at listed points and over the zone, in our DFT code (8 atoms): 7 s on 16 vCPUs (Intel Xeon).", "HSE06 band edges of SiO₂, at listed points and over the zone, in our DFT code (6 atoms): 9 s on 16 vCPUs (AMD EPYC)."]}